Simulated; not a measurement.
{"material": "Ia-3d Y₃Al₅O₁₂(110) on F-43m AlSb(110)", "family": "junctions of semiconductors and insulators", "design": {"substrate": "AlSb", "film": "Y3Al5O12", "fit": 1}, "method": "One abrupt interface between two stoichiometric slabs in vacuum, at 0 K, with the film strained to the substrate. Indices are on the axes of each space group's standard setting. Each crystal was relaxed beforehand in r²SCAN+rVV10 in VASP. The learned potential PET-MAD ranked its faces and endings, and with D3 chose the arrangement, and but for magnetic metals and some other magnets set the film's thinning and inner displacements and each slab's far face, which DFT holds as they are. r²SCAN+rVV10 in our DFT code (PAW, 480 eV, dipole correction) relaxed up to 6 Å on each side of the interface, and the same atoms of each slab alone, for up to three pairs of endings. The values are those of the pair with the highest work of separation less the cost of its two cuts, which is the potential's less what the bare slabs gain in DFT. That pair's bare film is then compared, by its shape, with a table, made once beforehand, of the substrates that this library's calculations relaxed for the same cut of its face. Here the most like of them lies clearly above the lowest in a cell that tiles this one, of those with no more paired anions. So the film is also started from that lowest slab, strained to fit, and relaxed and run in the same way as the search's. It ends 0.20 J/m² lower, so the work of separation, the film's bare levels and the dipole are that film's. The field that carries the film's band edges to the interface in the joined cell is still fitted with the search's own film. Band edges are those of the unstrained bulk crystals in HSE06, plus any spin–orbit shift, lined up by the atoms' potentials in each slab's middle, and followed to the interface along any field there. The spin–orbit shifts of AlSb and Y₃Al₅O₁₂ are from r²SCAN in VASP.", "check_against_measurements": {"summary": "The valence offsets were compared with published measurements on 103 pairs, whatever face was measured, and the conduction offsets on 40, many of them derived from measured gaps. They were 0.91 and 0.93 eV off (root mean square). Half of the valence offsets were within 0.38 eV, but 19 missed by over 1 eV, and the worst by 3.9 eV. Sorted afterwards, those with a face that is said to be made neutral by a partly filled plane, or with a warning of a field, did no better than predicting no change, and those with a gap of over 6 eV were about 1.2 eV off. The work and the dipole are unchecked. About a fifth of the library was added after this comparison: most of its magnets, ordered alloys and semimetals, every crystal of over 24 atoms, and those with Pr, Nd or a noble gas.", "properties": {"valence offset": {"bar": "missed, with a mean error in a change of 0.92 eV, against a bar of 0.35 and 1.76 for predicting no change", "least_change_taken_as_resolved": "0.95 eV"}, "conduction offset": {"bar": "missed, with a mean error in a change of 0.70 eV, against a bar of 0.35 and 1.42 for predicting no change", "least_change_taken_as_resolved": "0.95 eV"}}}, "known_limit": "Our DFT code often warns that a k-mesh, which is shifted off Γ, lacks the crystal's symmetry. For 107 bulk crystals with that warning, the HSE06 gaps were within 0.1 eV of VASP's. Its effect on the slabs is untested.", "warnings": ["Only those faces of Y₃Al₅O₁₂ that have small cells were tried, so it may have one of lower energy.", "Nothing tests how far the two crystals would react in time, or whether this interface could be grown. Other faces, endings or oxygen contents can give very different values."], "caution": "Some of these results are doubtful; see the notes after them.", "substrate": {"formula": "AlSb", "space_group": "F-43m", "lattice_lengths_A": [6.165, 6.165, 6.165], "face": "(110)", "cells_in_the_ending": 1, "outer_planes_before_relaxing": "AlSb, AlSb at 2.2 Å", "on_the_relaxed_bare_face": "each element's outermost atom lies at a depth of 0.0 Å for Sb and 0.8 Å for Al", "hse06_gap_eV": 1.55, "r2scan_rvv10_gap_without_spin_orbit_coupling_eV": 1.45, "spin_orbit_coupling_included": true, "bare_ionisation_energy_eV": 5.07, "bare_electron_affinity_eV": 3.51}, "film": {"formula": "Y3Al5O12", "space_group": "Ia-3d", "lattice_lengths_A": [11.98, 11.98, 11.98], "face": "(110)", "cells_in_the_ending": 1, "outer_planes_before_relaxing": "O, YAl at 0.4 Å, O₃ at 1.0 Å, Y₂Al₂O₄ at 1.6 Å (the cut goes through a plane of O₄, and leaves it partly filled, with O)", "on_the_relaxed_bare_face": "each element's outermost atom lies at a depth of 0.0 Å for O, 0.6 Å for Y and 0.6 Å for Al", "note": "The lattice lengths are the unstrained crystal's, and the bare levels the strained film's.", "hse06_gap_eV": 6.25, "r2scan_rvv10_gap_without_spin_orbit_coupling_eV": 5.06, "spin_orbit_coupling_included": true, "bare_ionisation_energy_eV": 7.57, "bare_electron_affinity_eV": 1.33}, "fit": "1 cell of Y₃Al₅O₁₂(110) on 4 of AlSb(110), with [1-11] along [1-1-1], in 107.5 Å² and 288 atoms; the film is strained by +2.9% and +2.9% in the plane and −1.7% along its normal", "values": {"valence_offset_eV": -3.82, "conduction_offset_eV": 0.87, "work_of_separation_J_per_m2": 1.13, "shortest_distance_across_A": 1.76, "interface_dipole_eV": -1.32, "alignment": "straddling (type I), with the lower conduction edge in AlSb and the higher valence edge in AlSb"}, "standard_errors": {}, "definitions": {"valence_offset_eV": "The film's valence edge less the substrate's.", "conduction_offset_eV": "The film's conduction edge less the substrate's.", "work_of_separation_J_per_m2": "The energy to part the interface into two relaxed slabs, with the film still strained.", "shortest_distance_across_A": "The shortest distance between an atom of the substrate and one of the film.", "interface_dipole_eV": "How far joining raises the film's levels against the substrate's, from where a common vacuum level puts them."}, "search": ["the learned potential PET-MAD, with D3's dispersion, relaxed 32 placings, and has a work of separation of 1.34 J/m² for this one, against its own bare slabs", "AlSb ends, before relaxing and in one cell of its face, in AlSb, AlSb at 2.2 Å", "Y₃Al₅O₁₂ ends, before relaxing and in one cell of its face, in O, YAl at 0.4 Å, O₃ at 1.0 Å, Y₂Al₂O₄ at 1.6 Å (the cut goes through a plane of O₄, and leaves it partly filled, with O)"], "other_endings": [], "bonding": "shortest distance across 1.76 Å (O–Al, the film's atom first); contacts within 1.17 times their covalent radii and 0.7 Å of both atoms' shortest: O–Al 4.7 per nm² at 1.76–1.97 Å, Al–Al 0.9 per nm² at 2.55 Å, Al–Sb 1.9 per nm² at 2.58–2.66 Å, Y–Sb 1.9 per nm² at 2.99–3.23 Å", "structure": {"cell_A": [[8.719, 6.165, 0.0], [-8.719, 6.165, 0.0], [0.0, 0.0, 57.6]], "symbols": "Al Sb Al Sb Al Sb Al Sb Al Sb Al Sb Al Sb Al Sb Al Sb Al Sb Al Sb Al Sb Al Sb Al Sb Al Sb Al Sb Al Sb Al Sb Al Sb Al Sb Al Sb Al Sb Al Sb Al Sb Al Sb Al Sb Al Sb Al Sb Al Sb Al Sb Al Sb Al Sb Al Sb Al Sb Al Sb Al Sb Al Sb Al Sb Al Sb Al Sb Al Sb Al Sb Al Sb Al Sb O Y Al O O O Y Y Al Al O O O O O O O O Al Al Al Al O O O O O O O O Y Y Al Al O O O O Y Y Al Al O O O O Y Y Al Al O O O O O O O O Al Al Al Al O O O O O O O O Y Y Al Al O O O O Y Y Al Al O O O O Y Y Al Al O O O O O O O O Al Al Al Al O O O O O O O O Y Y Al Al O O O O Y Y Al Al O O O O Y Y Al Al O O O O O O O O Al Al Al Al O O O O O O O O Y Y Al Al O O O O Y Y Al Al O O O O Y Y Al Al O O O O O O O O Al Al Al Al O O O O O O O O Y Y Al Al O O O Y Al O", "substrate_atoms": 88, "positions_from_the_learned_potential_A": [[-4.37, 6.65, 7.49], [-2.18, 7.9, 6.68], [-2.18, 9.22, 9.01], [4.36, 4.61, 9.15], [-4.36, 6.19, 11.31], [-2.18, 7.74, 11.26], [-2.18, 9.25, 13.47], [4.36, 4.62, 13.47], [-4.36, 6.17, 15.65], [-2.18, 7.71, 15.65], [-2.18, 9.25, 17.83], [4.36, 4.62, 17.83], [-4.36, 6.17, 20.01], [-2.18, 7.71, 20.01], [-2.18, 9.25, 22.19], [4.36, 4.62, 22.19], [-4.41, 6.03, 24.51], [-2.23, 7.57, 24.22], [-2.18, 9.23, 26.24], [4.37, 4.6, 26.47], [-4.26, 7.23, 28.91], [-1.76, 7.75, 28.31], [-0.01, 0.49, 7.49], [2.18, 1.73, 6.68], [2.18, 3.06, 9.01], [0.0, 4.61, 9.15], [-0.0, 0.02, 11.31], [2.18, 1.57, 11.26], [2.18, 3.08, 13.47], [0.0, 4.62, 13.47], [-0.0, 0.0, 15.65], [-6.54, 7.71, 15.65], [2.18, 3.08, 17.83], [-0.0, 4.62, 17.83], [-0.0, 0.0, 20.01], [2.18, 1.54, 20.01], [2.18, 3.08, 22.19], [0.0, 4.62, 22.19], [0.03, 0.04, 24.34], [-6.51, 7.71, 24.28], [2.06, 3.33, 26.27], [-0.11, 4.74, 26.87], [8.47, 6.01, 28.41], [-6.67, 7.53, 27.92], [-0.01, 6.65, 7.49], [2.18, 7.9, 6.68], [2.18, 9.22, 9.01], [0.0, 10.77, 9.15], [-0.0, 6.19, 11.31], [2.18, 7.74, 11.26], [2.18, 9.25, 13.47], [-0.0, 10.79, 13.47], [-0.0, 6.17, 15.65], [2.18, 7.71, 15.65], [2.18, 9.25, 17.83], [-0.0, 10.79, 17.83], [-0.0, 6.17, 20.01], [2.18, 7.71, 20.01], [2.18, 9.25, 22.19], [-0.0, 10.79, 22.19], [-0.01, 6.12, 24.51], [2.17, 7.69, 24.36], [2.29, 9.09, 26.66], [0.06, 10.61, 26.34], [-0.26, 5.73, 29.7], [2.05, 7.34, 28.67], [4.35, 6.65, 7.49], [-2.18, 1.73, 6.68], [-2.18, 3.06, 9.01], [-4.36, 4.61, 9.15], [4.36, 6.19, 11.31], [-2.18, 1.57, 11.26], [-2.18, 3.08, 13.47], [-4.36, 4.62, 13.47], [4.36, 6.17, 15.65], [6.54, 7.71, 15.65], [-2.18, 3.08, 17.83], [-4.36, 4.62, 17.83], [4.36, 6.17, 20.01], [-2.18, 1.54, 20.01], [-2.18, 3.08, 22.19], [-4.36, 4.62, 22.19], [4.37, 6.19, 24.35], [-2.17, 1.57, 24.37], [-2.24, 3.17, 26.54], [-4.4, 4.71, 26.86], [4.33, 5.99, 28.77], [6.46, 7.6, 28.55], [-1.92, 2.32, 50.92], [-3.23, 6.45, 50.65], [-3.21, 3.0, 50.08], [3.76, 9.19, 50.45], [0.06, 4.43, 50.25], [2.3, 2.74, 50.31], [0.08, 2.17, 50.16], [2.11, 4.93, 49.81], [0.21, 7.9, 49.58], [-6.13, 4.38, 49.89], [0.93, 11.07, 50.04], [1.78, 7.38, 49.82], [-3.71, 8.18, 49.65], [-2.71, 4.66, 49.58], [-1.2, 6.91, 49.67], [-5.1, 5.83, 49.81], [3.93, 6.17, 49.06], [7.67, 6.63, 48.97], [-0.38, 11.15, 48.83], [-5.43, 8.25, 48.92], [-0.95, 4.88, 48.81], [3.32, 7.92, 48.88], [2.8, 9.76, 48.29], [-0.29, 9.26, 48.64], [-0.72, 3.05, 48.16], [3.23, 3.77, 48.11], [1.81, 1.46, 48.0], [0.74, 5.35, 47.96], [-2.54, 10.51, 47.9], [5.23, 8.42, 48.33], [-2.2, 8.21, 47.9], [-4.26, 5.14, 47.7], [-1.81, 1.65, 47.93], [4.51, 5.0, 47.88], [-1.96, 5.58, 47.35], [-4.29, 7.39, 47.33], [2.63, 7.55, 47.11], [0.14, 11.4, 47.11], [1.26, 3.36, 46.77], [1.34, 9.51, 46.61], [1.28, 6.47, 46.7], [-7.36, 6.47, 46.74], [0.01, 7.64, 46.32], [-6.08, 5.35, 46.27], [4.52, 5.57, 46.17], [6.77, 7.36, 46.22], [4.57, 7.94, 45.78], [6.71, 4.91, 45.75], [-4.17, 8.01, 45.68], [-1.98, 4.9, 45.72], [-3.67, 4.25, 45.68], [-2.48, 8.61, 45.67], [0.84, 1.46, 45.5], [1.74, 5.27, 45.5], [3.31, 3.07, 45.34], [-0.74, 3.67, 45.34], [-0.22, 9.83, 44.84], [2.79, 9.24, 44.84], [-5.25, 4.91, 44.67], [-0.89, 1.83, 44.67], [-0.89, 7.99, 44.67], [3.47, 4.91, 44.67], [-1.57, 6.16, 44.5], [-4.57, 6.74, 44.5], [3.62, 6.75, 44.0], [7.67, 6.15, 44.0], [-2.62, 2.19, 43.84], [5.2, 4.54, 43.84], [-6.83, 5.5, 43.7], [0.69, 7.39, 43.7], [2.37, 1.83, 43.63], [0.21, 4.9, 43.63], [2.37, 7.98, 43.65], [0.2, 11.08, 43.65], [2.42, 4.29, 43.18], [0.15, 2.44, 43.18], [-1.77, 8.37, 43.0], [-4.38, 4.52, 43.0], [5.65, 6.45, 42.59], [-3.07, 6.45, 42.58], [-3.07, 9.53, 42.59], [-3.07, 3.37, 42.59], [-4.38, 8.37, 42.17], [-1.77, 4.53, 42.17], [0.15, 10.45, 41.99], [2.42, 8.61, 41.99], [0.21, 7.99, 41.54], [-6.35, 4.9, 41.54], [0.2, 1.81, 41.53], [2.37, 4.92, 41.53], [0.68, 5.5, 41.48], [-6.83, 7.39, 41.47], [5.19, 8.35, 41.33], [6.1, 4.55, 41.33], [7.67, 6.75, 41.17], [3.62, 6.15, 41.17], [-4.57, 6.15, 40.68], [-1.58, 6.74, 40.68], [-0.89, 4.91, 40.5], [3.47, 7.99, 40.5], [-0.89, 11.07, 40.5], [-5.25, 7.99, 40.5], [2.78, 3.66, 40.33], [-0.21, 3.07, 40.33], [-0.74, 9.23, 39.84], [3.31, 9.83, 39.84], [1.74, 7.63, 39.68], [0.83, 11.43, 39.68], [-2.47, 4.31, 39.53], [-3.68, 8.58, 39.53], [-1.99, 1.82, 39.46], [4.56, 4.91, 39.46], [-1.99, 8.0, 39.48], [-4.16, 4.9, 39.48], [6.78, 5.53, 39.01], [4.51, 7.37, 39.01], [-6.13, 7.61, 38.83], [-0.01, 5.29, 38.83], [1.29, 9.53, 38.42], [1.29, 3.37, 38.42], [-7.44, 6.46, 38.42], [1.29, 6.44, 38.42], [-0.02, 1.44, 38.01], [2.59, 5.29, 38.01], [-4.21, 5.52, 37.83], [-1.94, 7.38, 37.83], [-4.15, 7.99, 37.38], [-1.99, 4.91, 37.38], [4.56, 8.0, 37.36], [6.73, 4.9, 37.36], [5.05, 4.31, 37.31], [-2.47, 2.42, 37.31], [0.84, 7.63, 37.17], [-6.98, 5.27, 37.17], [3.31, 9.23, 37.01], [-0.74, 9.83, 37.01], [-0.22, 3.66, 36.51], [2.79, 3.07, 36.51], [3.47, 4.91, 36.34], [-0.89, 7.99, 36.34], [-0.89, 1.82, 36.34], [-5.25, 4.91, 36.34], [7.15, 6.16, 36.17], [4.14, 6.74, 36.17], [-5.11, 6.76, 35.68], [-1.03, 6.15, 35.68], [-2.62, 8.35, 35.54], [-3.52, 4.55, 35.54], [1.91, 5.52, 35.31], [0.68, 1.2, 35.34], [2.34, 7.95, 35.32], [0.22, 11.08, 35.3], [2.35, 1.83, 35.32], [0.23, 4.92, 35.3], [2.41, 10.47, 34.87], [0.16, 8.59, 34.82], [-1.76, 2.19, 34.67], [4.37, 4.56, 34.7], [-3.08, 6.45, 34.28], [5.64, 6.44, 34.33], [-3.03, 3.37, 34.31], [-3.11, 9.54, 34.32], [4.36, 8.38, 34.0], [-1.76, 10.66, 33.93], [0.15, 4.33, 33.64], [2.41, 2.51, 33.71], [0.21, 1.89, 33.12], [2.27, 4.93, 32.97], [0.2, 7.97, 33.15], [-6.31, 4.9, 33.22], [0.67, 11.56, 33.05], [1.9, 7.39, 33.07], [-3.59, 8.34, 33.08], [-2.6, 4.58, 33.06], [-1.15, 6.86, 32.82], [-5.01, 6.04, 32.87], [4.16, 6.23, 32.32], [7.12, 6.69, 32.27], [-1.02, 11.07, 32.28], [-5.3, 8.09, 32.21], [-0.91, 4.82, 32.15], [3.6, 8.02, 32.38], [2.76, 9.69, 32.13], [-0.2, 9.24, 31.93], [-0.96, 3.03, 31.65], [3.52, 3.69, 31.62], [1.78, 1.43, 31.56], [0.62, 5.3, 31.19], [-2.43, 10.43, 31.33], [4.96, 8.68, 31.35], [-2.22, 8.19, 31.3], [-3.99, 4.81, 31.19], [-2.13, 1.86, 31.16], [4.66, 4.93, 31.11], [-1.85, 5.47, 30.59], [-4.24, 7.31, 30.69], [0.22, 11.64, 30.08], [1.38, 9.72, 30.41], [-7.0, 6.51, 30.25], [-5.9, 5.16, 30.1]], "relaxed_positions_A": [[-4.37, 6.65, 7.49], [-2.18, 7.9, 6.68], [-2.18, 9.22, 9.01], [4.36, 4.61, 9.15], [-4.36, 6.19, 11.31], [-2.18, 7.74, 11.26], [-2.18, 9.25, 13.47], [4.36, 4.62, 13.47], [-4.36, 6.17, 15.65], [-2.18, 7.71, 15.65], [-2.18, 9.25, 17.83], [4.36, 4.62, 17.83], [-4.36, 6.17, 20.01], [-2.18, 7.71, 20.01], [-2.18, 9.25, 22.19], [4.36, 4.62, 22.19], [-4.5, 6.06, 24.46], [-2.31, 7.57, 24.21], [-2.34, 9.14, 26.29], [4.32, 4.65, 26.5], [-4.53, 6.73, 29.08], [-2.05, 7.32, 28.17], [-0.01, 0.49, 7.49], [2.18, 1.73, 6.68], [2.18, 3.06, 9.01], [0.0, 4.61, 9.15], [-0.0, 0.02, 11.31], [2.18, 1.57, 11.26], [2.18, 3.08, 13.47], [0.0, 4.62, 13.47], [0.0, 0.0, 15.65], [-6.54, 7.71, 15.65], [2.18, 3.08, 17.83], [0.0, 4.62, 17.83], [0.0, 0.0, 20.01], [2.18, 1.54, 20.01], [2.18, 3.08, 22.19], [0.0, 4.62, 22.19], [-0.06, -0.01, 24.38], [-6.63, 7.74, 24.32], [1.98, 3.45, 26.28], [-0.34, 4.91, 26.94], [8.5, 6.03, 28.41], [-6.75, 7.61, 27.88], [-0.01, 6.65, 7.49], [2.18, 7.9, 6.68], [2.18, 9.22, 9.01], [0.0, 10.77, 9.15], [-0.0, 6.19, 11.31], [2.18, 7.74, 11.26], [2.18, 9.25, 13.47], [0.0, 10.79, 13.47], [0.0, 6.17, 15.65], [2.18, 7.71, 15.65], [2.18, 9.25, 17.83], [0.0, 10.79, 17.83], [0.0, 6.17, 20.01], [2.18, 7.71, 20.01], [2.18, 9.25, 22.19], [0.0, 10.79, 22.19], [-0.07, 6.14, 24.44], [2.13, 7.66, 24.36], [2.09, 9.0, 26.66], [-0.09, 10.53, 26.4], [-0.05, 5.74, 29.87], [2.05, 7.34, 28.83], [4.35, 6.65, 7.49], [-2.18, 1.73, 6.68], [-2.18, 3.06, 9.01], [-4.36, 4.61, 9.15], [4.36, 6.19, 11.31], [-2.18, 1.57, 11.26], [-2.18, 3.08, 13.47], [-4.36, 4.62, 13.47], [4.36, 6.17, 15.65], [6.54, 7.71, 15.65], [-2.18, 3.08, 17.83], [-4.36, 4.62, 17.83], [4.36, 6.17, 20.01], [-2.18, 1.54, 20.01], [-2.18, 3.08, 22.19], [-4.36, 4.62, 22.19], [4.36, 6.19, 24.34], [-2.2, 1.6, 24.41], [-2.35, 3.17, 26.6], [-4.58, 4.62, 26.75], [4.35, 5.94, 28.84], [6.44, 7.58, 28.59], [-1.82, 2.3, 50.96], [-3.13, 6.43, 50.7], [-3.11, 2.98, 50.12], [3.86, 9.16, 50.5], [0.16, 4.41, 50.3], [2.41, 2.72, 50.36], [0.19, 2.15, 50.21], [2.21, 4.91, 49.86], [0.31, 7.88, 49.63], [-6.03, 4.36, 49.93], [1.03, 11.05, 50.09], [1.88, 7.36, 49.87], [-3.61, 8.16, 49.69], [-2.6, 4.64, 49.62], [-1.09, 6.89, 49.72], [-4.99, 5.81, 49.86], [4.03, 6.15, 49.11], [7.78, 6.61, 49.02], [-0.27, 11.13, 48.88], [-5.32, 8.23, 48.97], [-0.85, 4.85, 48.86], [3.42, 7.9, 48.93], [2.91, 9.74, 48.34], [-0.18, 9.24, 48.69], [-0.62, 3.03, 48.21], [3.34, 3.75, 48.16], [1.91, 1.44, 48.05], [0.85, 5.33, 48.01], [-2.43, 10.49, 47.95], [5.34, 8.4, 48.37], [-2.1, 8.18, 47.95], [-4.15, 5.12, 47.75], [-1.7, 1.63, 47.98], [4.62, 4.98, 47.93], [-1.86, 5.56, 47.4], [-4.19, 7.37, 47.38], [2.73, 7.53, 47.16], [0.24, 11.38, 47.16], [1.36, 3.34, 46.82], [1.44, 9.49, 46.66], [1.38, 6.45, 46.75], [-7.25, 6.45, 46.79], [0.11, 7.62, 46.37], [-5.98, 5.33, 46.31], [4.62, 5.55, 46.22], [6.87, 7.34, 46.27], [4.67, 7.92, 45.82], [6.82, 4.89, 45.8], [-4.07, 7.99, 45.73], [-1.88, 4.88, 45.77], [-3.56, 4.23, 45.73], [-2.38, 8.59, 45.72], [0.94, 1.44, 45.54], [1.84, 5.25, 45.54], [3.42, 3.05, 45.38], [-0.63, 3.65, 45.39], [-0.11, 9.81, 44.89], [2.89, 9.22, 44.89], [-5.15, 4.89, 44.72], [-0.79, 1.81, 44.72], [-0.79, 7.97, 44.72], [3.57, 4.89, 44.72], [-1.47, 6.14, 44.54], [-4.47, 6.72, 44.55], [3.72, 6.73, 44.05], [7.78, 6.13, 44.05], [-2.52, 2.17, 43.89], [5.3, 4.52, 43.89], [-6.73, 5.48, 43.75], [0.79, 7.37, 43.75], [2.47, 1.81, 43.68], [0.31, 4.88, 43.68], [2.48, 7.96, 43.69], [0.3, 11.06, 43.69], [2.53, 4.27, 43.23], [0.26, 2.42, 43.23], [-1.66, 8.35, 43.05], [-4.27, 4.5, 43.05], [5.75, 6.43, 42.63], [-2.97, 6.43, 42.63], [-2.97, 9.51, 42.63], [-2.97, 3.35, 42.63], [-4.27, 8.35, 42.22], [-1.67, 4.51, 42.22], [0.26, 10.43, 42.04], [2.52, 8.59, 42.04], [0.31, 7.97, 41.59], [-6.25, 4.88, 41.59], [0.3, 1.79, 41.58], [2.48, 4.9, 41.58], [0.78, 5.48, 41.52], [-6.72, 7.37, 41.52], [5.3, 8.33, 41.38], [6.2, 4.53, 41.38], [7.77, 6.73, 41.22], [3.73, 6.13, 41.22], [-4.47, 6.13, 40.73], [-1.47, 6.72, 40.73], [-0.79, 4.89, 40.55], [3.57, 7.97, 40.55], [-0.79, 11.05, 40.55], [-5.15, 7.97, 40.55], [2.89, 3.64, 40.38], [-0.11, 3.05, 40.38], [-0.63, 9.21, 39.88], [3.42, 9.81, 39.88], [1.84, 7.61, 39.73], [0.94, 11.41, 39.73], [-2.36, 4.29, 39.58], [-3.58, 8.56, 39.58], [-1.89, 1.8, 39.51], [4.67, 4.89, 39.51], [-1.88, 7.98, 39.53], [-4.05, 4.88, 39.53], [6.88, 5.51, 39.06], [4.62, 7.35, 39.06], [-6.03, 7.59, 38.88], [0.09, 5.27, 38.88], [1.39, 9.51, 38.47], [1.39, 3.35, 38.47], [-7.33, 6.44, 38.47], [1.39, 6.42, 38.47], [0.08, 1.42, 38.06], [2.7, 5.27, 38.06], [-4.1, 5.5, 37.88], [-1.83, 7.36, 37.88], [-4.05, 7.97, 37.43], [-1.89, 4.89, 37.42], [4.66, 7.98, 37.41], [6.84, 4.88, 37.41], [5.15, 4.29, 37.36], [-2.37, 2.4, 37.36], [0.94, 7.61, 37.22], [-6.88, 5.25, 37.21], [3.42, 9.21, 37.06], [-0.63, 9.81, 37.06], [-0.11, 3.64, 36.56], [2.89, 3.05, 36.56], [3.57, 4.89, 36.39], [-0.79, 7.97, 36.39], [-0.79, 1.8, 36.39], [-5.15, 4.89, 36.39], [7.25, 6.14, 36.22], [4.25, 6.72, 36.22], [-5.01, 6.74, 35.73], [-0.92, 6.13, 35.73], [-2.51, 8.34, 35.59], [-3.42, 4.54, 35.6], [2.01, 5.52, 35.36], [0.78, 1.18, 35.38], [2.44, 7.93, 35.37], [0.32, 11.06, 35.35], [2.46, 1.81, 35.37], [0.34, 4.9, 35.37], [2.52, 10.45, 34.91], [0.26, 8.58, 34.85], [-1.66, 2.17, 34.72], [4.47, 4.53, 34.74], [-2.96, 6.44, 34.35], [5.73, 6.41, 34.37], [-2.92, 3.35, 34.38], [-3.01, 9.52, 34.35], [4.45, 8.38, 34.05], [-1.67, 10.64, 33.95], [0.26, 4.28, 33.72], [2.53, 2.49, 33.76], [0.32, 1.88, 33.18], [2.41, 4.89, 33.03], [0.31, 7.97, 33.18], [-6.2, 4.91, 33.28], [0.78, 11.51, 33.07], [2.03, 7.43, 33.1], [-3.46, 8.31, 33.12], [-2.47, 4.56, 33.14], [-1.02, 6.85, 32.88], [-4.89, 6.03, 32.93], [4.28, 6.21, 32.38], [7.24, 6.65, 32.3], [-0.93, 11.03, 32.31], [-5.17, 8.07, 32.25], [-0.77, 4.8, 32.25], [3.72, 8.0, 32.43], [2.92, 9.75, 32.12], [-0.07, 9.22, 31.91], [-0.86, 3.02, 31.71], [3.63, 3.67, 31.68], [1.88, 1.41, 31.61], [0.79, 5.25, 31.32], [-2.31, 10.38, 31.3], [5.08, 8.66, 31.42], [-2.12, 8.12, 31.3], [-3.81, 4.76, 31.33], [-2.03, 1.83, 31.2], [4.76, 4.9, 31.13], [-1.67, 5.49, 30.69], [-4.13, 7.33, 30.73], [0.36, 11.64, 30.04], [1.53, 9.79, 30.46], [-6.96, 6.6, 30.25], [-5.64, 5.37, 29.98]], "largest_force_eV_per_A": 0.077}, "notes_on_the_results": {"warnings": ["Y₃Al₅O₁₂'s bare levels, and so the dipole, are those of its partly filled plane, and may be far from a real surface's. So may the line-up, where the crystals hardly bond.", "The joined cell has rearranged, moving an atom of Al in AlSb by 1.2 Å, and another search could end elsewhere.", "The crystals have begun to react or mix, and the values include that. These atoms have lost at least half of their shortest bonds to their own crystal, and are bonded to the other: 1 O of Y₃Al₅O₁₂ (from Al to Al).", "Alone, the slab of Y₃Al₅O₁₂ has rearranged, moving an atom of O by 3.0 Å. Its bare levels are that slab's, and the work is measured against it.", "The joined cell is the search's own, and wasn't started again from the lower bare film, so it may not be the lowest. A lower one would have a higher work, and could have another line-up and dipole.", "The comparison with measurements had each search's own bare slabs and joined cell, so it doesn't test a work that is found this way."]}, "run_times": ["structure search with the learned potential PET-MAD and D3 (288 atoms): 1,212 s on 16 vCPUs (Intel Xeon).", "r²SCAN+rVV10 potentials and edges of a bulk crystal in our DFT code, 2 runs (2 to 80 atoms): 8 to 13 s each on 16 vCPUs (AMD EPYC).", "HSE06 band edges of a bulk crystal in our DFT code (2 atoms): 15 s on 16 vCPUs (AMD EPYC).", "HSE06 band edges of a bulk crystal in our DFT code (80 atoms): 28 s on 60 vCPUs (AMD EPYC).", "r²SCAN+rVV10 relaxation of a slab in our DFT code, 3 runs (88 to 288 atoms): 50 to 2,008 s each on 16 vCPUs (AMD EPYC).", "r²SCAN+rVV10 single point of a slab in our DFT code, 3 runs (88 to 288 atoms): 60 to 353 s each on 16 vCPUs (AMD EPYC, Intel Xeon).", "r²SCAN+rVV10 relaxation of the film that starts from the table's slab in our DFT code (200 atoms): 208 s on 16 vCPUs (Intel Xeon).", "r²SCAN+rVV10 single point of the film that starts from the table's slab in our DFT code (200 atoms): 72 s on 16 vCPUs (Intel Xeon).", "HSE06 band edges of AlSb, at listed points and over the zone, in our DFT code (2 atoms): 10 s on 16 vCPUs (AMD EPYC).", "HSE06 band edges of Y₃Al₅O₁₂, at listed points and over the zone, in our DFT code (80 atoms): 61 s on 16 vCPUs (AMD EPYC)."]}